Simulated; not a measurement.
{"material": "Pm-3m SrZrO₃(110) on R-3c NdAlO₃(11-20)", "family": "junctions of semiconductors and insulators", "design": {"substrate": "NdAlO3", "film": "SrZrO3 Pm-3m", "fit": 1}, "method": "One abrupt interface between two stoichiometric slabs in vacuum, at 0 K, with the film strained to the substrate. Indices are on the axes of each space group's standard setting. Each crystal was relaxed beforehand in r²SCAN+rVV10 in VASP. The learned potential PET-MAD ranked its faces and endings, and with D3 chose the arrangement, and but for magnetic metals and some other magnets set the film's thinning and inner displacements and each slab's far face, which DFT holds as they are. r²SCAN+rVV10 in our DFT code (PAW, 480 eV, dipole correction) relaxed up to 6 Å on each side of the interface, and the same atoms of each slab alone, for up to three pairs of endings. The values are those of the pair with the highest work of separation less the cost of its two cuts, which is the potential's less what the bare slabs gain in DFT. Band edges are those of the unstrained bulk crystals in HSE06, plus any spin–orbit shift from r²SCAN in VASP, lined up by the atoms' potentials in each slab's middle, and followed to the interface along any field there.", "check_against_measurements": {"summary": "The valence offsets were compared with published measurements on 103 pairs, whatever face was measured, and the conduction offsets on 40, many of them derived from measured gaps. They were 0.91 and 0.93 eV off (root mean square). Half of the valence offsets were within 0.38 eV, but 19 missed by over 1 eV, and the worst by 3.9 eV. Sorted afterwards, those with a face that is said to be made neutral by a partly filled plane, or with a warning of a field, did no better than predicting no change, and those with a gap of over 6 eV were about 1.2 eV off. The work and the dipole are unchecked. About a fifth of the library was added after this comparison: most of its magnets, ordered alloys and semimetals, every crystal of over 24 atoms, and those with Pr, Nd or a noble gas.", "properties": {"valence offset": {"bar": "missed, with a mean error in a change of 0.92 eV, against a bar of 0.35 and 1.76 for predicting no change", "least_change_taken_as_resolved": "0.95 eV"}, "conduction offset": {"bar": "missed, with a mean error in a change of 0.70 eV, against a bar of 0.35 and 1.42 for predicting no change", "least_change_taken_as_resolved": "0.95 eV"}}}, "warnings": ["The 4f electrons of Nd are held in the core, as for a trivalent atom, by pslibrary's PAW files with an added f projector that was set by agreement with VASP.", "In real NdAlO₃, 4f levels can lie inside this gap, which may then be narrower by half an eV or more, and neither code has them.", "Nothing tests how far the two crystals would react in time, or whether this interface could be grown. Other faces, endings or oxygen contents can give very different values."], "caution": "Some of these results are doubtful; see the notes after them.", "substrate": {"formula": "NdAlO3", "space_group": "R-3c", "lattice_lengths_A": [5.316, 5.316, 12.875], "face": "(11-20)", "cells_in_the_ending": 1, "outer_planes_before_relaxing": "O₂, Nd₂Al₂O at 1.2 Å, O at 1.5 Å, O₄ at 2.5 Å (the cut goes through a plane of O₄, and leaves it partly filled, with O₂)", "on_the_relaxed_bare_face": "each element's outermost atom lies at a depth of 0.0 Å for O, 0.9 Å for Nd and 1.1 Å for Al", "hse06_gap_eV": 5.68, "r2scan_rvv10_gap_without_spin_orbit_coupling_eV": 4.71, "spin_orbit_coupling_included": true, "bare_ionisation_energy_eV": 7.91, "bare_electron_affinity_eV": 2.24}, "film": {"formula": "SrZrO3", "space_group": "Pm-3m", "lattice_lengths_A": [4.14, 4.14, 4.14], "face": "(110)", "cells_in_the_ending": 1, "outer_planes_before_relaxing": "O, SrZrO at 1.5 Å, O₂ at 2.9 Å (the cut goes through a plane of O₂, and leaves it partly filled, with O)", "on_the_relaxed_bare_face": "each element's outermost atom lies at a depth of 0.0 Å for O, 0.9 Å for Sr and 1.2 Å for Zr", "note": "The lattice lengths are the unstrained crystal's, and the bare levels the strained film's.", "hse06_gap_eV": 4.85, "r2scan_rvv10_gap_without_spin_orbit_coupling_eV": 3.9, "spin_orbit_coupling_included": true, "bare_ionisation_energy_eV": 7.09, "bare_electron_affinity_eV": 2.24}, "fit": "3 cells of SrZrO₃(110) on 2 of NdAlO₃(11-20), with [1-11] along [2-201], in 79.0 Å² and 245 atoms; the film is strained by +4.9% and +3.7% in the plane and −2.8% along its normal", "values": {"valence_offset_eV": -0.13, "conduction_offset_eV": -0.96, "work_of_separation_J_per_m2": 2.1, "shortest_distance_across_A": 1.84, "interface_dipole_eV": -0.95, "alignment": "between types I and II, as the two valence edges are nearly level"}, "standard_errors": {}, "definitions": {"valence_offset_eV": "The film's valence edge less the substrate's.", "conduction_offset_eV": "The film's conduction edge less the substrate's.", "work_of_separation_J_per_m2": "The energy to part the interface into two relaxed slabs, with the film still strained.", "shortest_distance_across_A": "The shortest distance between an atom of the substrate and one of the film.", "interface_dipole_eV": "How far joining raises the film's levels against the substrate's, from where a common vacuum level puts them."}, "search": ["the learned potential PET-MAD, with D3's dispersion, relaxed 32 placings, and has a work of separation of 2.21 J/m² for this one", "NdAlO₃ ends, before relaxing and in one cell of its face, in O₂, Nd₂Al₂O at 1.2 Å, O at 1.5 Å, O₄ at 2.5 Å (the cut goes through a plane of O₄, and leaves it partly filled, with O₂)", "SrZrO₃ ends, before relaxing and in one cell of its face, in O, SrZrO at 1.5 Å, O₂ at 2.9 Å (the cut goes through a plane of O₂, and leaves it partly filled, with O)", "the potential has no spin, and was given La in place of Nd"], "other_endings": [], "bonding": "shortest distance across 1.84 Å (O–Al, the film's atom first); contacts within 1.17 times their covalent radii and 0.7 Å of both atoms' shortest: O–Al 2.5 per nm² at 1.84–1.90 Å, Zr–O 2.5 per nm² at 2.06–2.18 Å, O–Nd 3.8 per nm² at 2.29–2.60 Å, Sr–O 5.1 per nm² at 2.36–2.86 Å", "structure": {"cell_A": [[-0.081, 7.49, 0.0], [-10.552, 0.0, 0.0], [0.0, 0.0, 51.2]], "symbols": "O O O Nd Nd Al Al O O O O O O Nd Nd Al Al O O O O O O Nd Nd Al Al O O O O O O Nd Nd Al Al O O O O O O Nd Nd Al Al O O O O O O Nd Nd Al Al O O O O O O Nd Nd Al Al O O O O O O Nd Nd Al Al O O O O O O Nd Nd Al Al O O O O O O Nd Nd Al Al O O O O O O Nd Nd Al Al O O O O O O Nd Nd Al Al O O O O O O Nd Nd Al Al O O O O O O Nd Nd Al Al O O O O Sr Zr O O O Sr Zr O O O Sr Zr O O O Sr Zr O O O Sr Zr O O O Sr Zr O O O Sr Zr O O O Sr Zr O O O Sr Zr O O O Sr Zr O O O Sr Zr O O O Sr Zr O O O Sr Zr O O O Sr Zr O O O Sr Zr O O O Sr Zr O O O Sr Zr O O O Sr Zr O O O Sr Zr O O O Sr Zr O O O Sr Zr O O", "substrate_atoms": 140, "positions_from_the_learned_potential_A": [[-3.66, 3.71, 6.54], [-1.66, 0.03, 6.54], [-5.33, 5.62, 7.41], [-2.7, 5.62, 7.46], [-2.66, 1.87, 7.53], [-5.56, 7.47, 7.65], [-5.11, 3.77, 7.65], [-5.3, 1.87, 7.61], [-1.45, 3.82, 8.69], [-3.95, 7.42, 8.69], [-1.27, 7.41, 9.16], [-4.13, 3.82, 9.16], [-2.66, 1.87, 10.12], [-5.3, 1.87, 10.25], [-5.34, 5.62, 10.29], [-2.67, 3.73, 10.27], [-2.65, 0.01, 10.27], [-2.7, 5.62, 10.42], [-4.08, 0.13, 11.49], [-1.24, 3.62, 11.49], [-3.87, 3.61, 11.77], [-1.44, 0.13, 11.77], [-5.34, 5.62, 12.72], [-2.7, 5.62, 12.97], [-2.66, 1.87, 12.97], [-5.36, 7.49, 12.97], [-5.32, 3.74, 12.97], [-5.3, 1.87, 13.22], [-1.49, 3.92, 14.17], [-3.91, 7.31, 14.17], [-1.27, 7.31, 14.42], [-4.12, 3.92, 14.42], [-2.66, 1.87, 15.38], [-5.3, 1.87, 15.63], [-5.34, 5.62, 15.63], [-2.68, 3.74, 15.63], [-2.72, 7.49, 15.63], [-2.7, 5.62, 15.88], [-4.08, 0.18, 16.83], [-1.23, 3.57, 16.83], [-3.87, 3.57, 17.08], [-1.45, 0.18, 17.08], [-5.34, 5.62, 18.03], [-2.7, 5.62, 18.28], [-2.66, 1.87, 18.28], [-5.36, 7.49, 18.28], [-5.32, 3.74, 18.28], [-5.3, 1.87, 18.54], [-1.46, 3.89, 19.51], [-3.96, 7.37, 19.55], [-1.32, 7.32, 19.7], [-4.1, 3.86, 19.73], [-2.62, 1.86, 20.79], [-5.28, 1.89, 20.99], [-5.34, 5.62, 21.02], [-2.67, 3.74, 20.96], [-2.7, 7.48, 20.97], [-2.78, 5.61, 21.13], [-3.99, 0.14, 22.3], [-1.27, 3.73, 22.17], [-3.87, 3.55, 22.43], [-1.38, 0.02, 22.36], [-5.12, 5.59, 23.73], [-2.56, 5.55, 23.59], [-2.55, 1.84, 23.82], [-5.21, 0.03, 23.61], [-5.2, 3.69, 23.63], [-0.12, 1.87, 23.62], [-1.54, 3.79, 24.76], [-4.4, 0.28, 25.19], [-8.94, 3.71, 6.54], [-6.94, 0.03, 6.54], [-10.61, 5.62, 7.41], [-7.98, 5.62, 7.46], [-7.94, 1.87, 7.53], [-0.29, 7.47, 7.65], [-10.39, 3.77, 7.65], [-0.02, 1.87, 7.61], [-6.73, 3.82, 8.69], [-9.22, 7.42, 8.69], [-6.55, 7.41, 9.16], [-9.41, 3.82, 9.16], [-7.93, 1.87, 10.12], [-0.02, 1.87, 10.25], [-10.61, 5.62, 10.29], [-7.95, 3.73, 10.27], [-7.92, 0.01, 10.27], [-7.98, 5.62, 10.42], [-9.35, 0.13, 11.49], [-6.52, 3.62, 11.49], [-9.15, 3.61, 11.77], [-6.72, 0.13, 11.77], [-10.61, 5.62, 12.72], [-7.97, 5.62, 12.97], [-7.93, 1.87, 12.97], [-10.63, 7.49, 12.97], [-10.59, 3.74, 12.97], [-10.57, 1.87, 13.22], [-6.76, 3.92, 14.17], [-9.19, 7.31, 14.17], [-6.55, 7.31, 14.42], [-9.4, 3.92, 14.42], [-7.93, 1.87, 15.38], [-10.57, 1.87, 15.63], [-10.61, 5.62, 15.63], [-7.95, 3.74, 15.63], [-8.0, 7.49, 15.63], [-7.97, 5.62, 15.88], [-9.36, 0.18, 16.83], [-6.51, 3.57, 16.83], [-9.15, 3.57, 17.08], [-6.72, 0.18, 17.08], [-10.61, 5.62, 18.03], [-7.97, 5.62, 18.28], [-7.93, 1.87, 18.28], [-10.63, 7.49, 18.28], [-10.59, 3.74, 18.28], [-10.57, 1.87, 18.54], [-6.69, 3.87, 19.56], [-9.19, 7.41, 19.48], [-6.56, 7.36, 19.74], [-9.34, 3.83, 19.68], [-7.82, 1.88, 20.9], [-0.05, 1.88, 21.0], [-10.6, 5.61, 20.99], [-7.96, 3.78, 20.96], [-7.99, 7.47, 20.94], [-8.02, 5.62, 21.01], [-9.31, 0.1, 22.14], [-6.58, 3.86, 22.35], [-9.22, 3.64, 22.33], [-6.74, 7.38, 22.48], [-10.54, 5.61, 23.47], [-8.09, 5.65, 23.61], [-8.04, 1.9, 23.56], [-10.51, 0.01, 23.67], [-10.59, 3.73, 23.69], [-5.65, 1.88, 23.61], [-9.19, 3.69, 25.01], [-8.98, 0.12, 24.71], [-7.29, 5.84, 44.66], [-8.31, 0.59, 43.73], [-8.22, 4.53, 43.62], [-6.6, 3.05, 43.54], [-9.43, 2.77, 42.71], [-7.64, 5.35, 41.95], [-6.38, 3.38, 40.8], [-10.0, 1.96, 40.94], [-8.3, 0.59, 40.91], [-7.41, 5.68, 39.49], [-9.14, 3.19, 39.49], [-8.23, 0.69, 38.06], [-8.27, 4.44, 38.06], [-6.5, 3.19, 38.06], [-9.14, 3.19, 36.64], [-7.41, 5.68, 36.64], [-6.5, 3.19, 35.22], [-10.01, 1.94, 35.22], [-8.23, 0.69, 35.22], [-7.41, 5.68, 33.79], [-9.14, 3.19, 33.79], [-8.23, 0.69, 32.37], [-8.27, 4.44, 32.37], [-6.5, 3.19, 32.37], [-9.14, 3.19, 30.95], [-7.41, 5.68, 30.95], [-6.37, 3.34, 29.61], [-9.91, 1.87, 29.55], [-8.23, 0.62, 29.56], [-7.34, 5.4, 28.3], [-9.31, 3.32, 28.21], [-8.18, 0.16, 26.93], [-8.15, 4.16, 26.72], [-6.8, 2.67, 26.7], [-7.2, 5.64, 25.71], [-0.2, 0.85, 44.66], [-1.3, 3.08, 43.73], [-1.21, 7.03, 43.62], [-10.14, 5.55, 43.54], [-2.42, 5.27, 42.71], [-0.55, 0.35, 41.95], [-9.92, 5.88, 40.8], [-2.99, 4.45, 40.94], [-1.29, 3.09, 40.91], [-0.32, 0.69, 39.49], [-2.13, 5.68, 39.49], [-1.23, 3.19, 38.06], [-1.27, 6.93, 38.06], [-10.05, 5.68, 38.06], [-2.13, 5.68, 36.64], [-0.32, 0.69, 36.64], [-10.05, 5.68, 35.22], [-3.0, 4.44, 35.22], [-1.23, 3.19, 35.22], [-0.32, 0.69, 33.79], [-2.13, 5.68, 33.79], [-1.23, 3.19, 32.37], [-1.27, 6.93, 32.37], [-10.05, 5.68, 32.37], [-2.13, 5.68, 30.95], [-0.32, 0.69, 30.95], [-9.72, 5.46, 29.59], [-3.04, 4.5, 29.52], [-1.36, 3.16, 29.56], [-0.07, 0.95, 27.84], [-2.48, 5.62, 27.79], [-1.01, 3.31, 27.01], [-1.24, 7.03, 26.91], [-10.2, 5.8, 27.15], [-1.41, 7.31, 24.96], [-3.74, 3.35, 44.66], [-4.85, 5.58, 43.73], [-4.67, 2.04, 43.62], [-3.05, 0.56, 43.54], [-5.88, 0.28, 42.71], [-4.1, 2.85, 41.95], [-2.83, 0.89, 40.8], [-6.53, 6.95, 40.94], [-4.84, 5.58, 40.91], [-3.86, 3.19, 39.49], [-5.6, 0.69, 39.49], [-4.77, 5.68, 38.06], [-4.73, 1.94, 38.06], [-2.96, 0.69, 38.06], [-5.6, 0.69, 36.64], [-3.86, 3.19, 36.64], [-2.96, 0.69, 35.22], [-6.54, 6.93, 35.22], [-4.77, 5.68, 35.22], [-3.86, 3.19, 33.79], [-5.6, 0.69, 33.79], [-4.77, 5.68, 32.37], [-4.73, 1.94, 32.37], [-2.96, 0.69, 32.37], [-5.6, 0.69, 30.95], [-3.86, 3.19, 30.95], [-3.02, 1.05, 29.63], [-6.45, 6.88, 29.54], [-4.8, 5.64, 29.78], [-4.25, 3.22, 28.21], [-5.57, 0.38, 27.9], [-4.92, 5.63, 26.59], [-4.66, 1.87, 26.66], [-2.72, 1.19, 27.13], [-4.33, 3.41, 25.24]], "relaxed_positions_A": [[-3.66, 3.71, 6.54], [-1.66, 0.03, 6.54], [-5.33, 5.62, 7.41], [-2.7, 5.62, 7.46], [-2.66, 1.87, 7.53], [-5.56, 7.47, 7.65], [-5.11, 3.77, 7.65], [-5.3, 1.87, 7.61], [-1.45, 3.82, 8.69], [-3.95, 7.42, 8.69], [-1.27, 7.41, 9.16], [-4.13, 3.82, 9.16], [-2.66, 1.87, 10.12], [-5.3, 1.87, 10.25], [-5.34, 5.62, 10.29], [-2.67, 3.73, 10.27], [-2.65, 0.01, 10.27], [-2.7, 5.62, 10.42], [-4.08, 0.13, 11.49], [-1.24, 3.62, 11.49], [-3.87, 3.61, 11.77], [-1.44, 0.13, 11.77], [-5.34, 5.62, 12.72], [-2.7, 5.62, 12.97], [-2.66, 1.87, 12.97], [-5.36, 7.49, 12.97], [-5.32, 3.74, 12.97], [-5.3, 1.87, 13.22], [-1.49, 3.92, 14.17], [-3.91, 7.31, 14.17], [-1.27, 7.31, 14.42], [-4.12, 3.92, 14.42], [-2.66, 1.87, 15.38], [-5.3, 1.87, 15.63], [-5.34, 5.62, 15.63], [-2.68, 3.74, 15.63], [-2.72, 7.49, 15.63], [-2.7, 5.62, 15.88], [-4.08, 0.18, 16.83], [-1.23, 3.57, 16.83], [-3.87, 3.57, 17.08], [-1.45, 0.18, 17.08], [-5.34, 5.62, 18.03], [-2.7, 5.62, 18.28], [-2.66, 1.87, 18.28], [-5.36, 7.49, 18.28], [-5.32, 3.74, 18.28], [-5.3, 1.87, 18.54], [-1.5, 3.94, 19.47], [-3.91, 7.36, 19.5], [-1.27, 7.27, 19.72], [-4.14, 3.86, 19.77], [-2.57, 1.86, 20.7], [-5.27, 1.92, 20.96], [-5.33, 5.64, 21.01], [-2.67, 3.73, 20.93], [-2.7, 7.48, 20.94], [-2.83, 5.6, 21.16], [-4.04, 0.23, 22.2], [-1.23, 3.74, 22.09], [-3.82, 3.44, 22.43], [-1.42, 0.03, 22.35], [-4.99, 5.59, 23.63], [-2.53, 5.52, 23.51], [-2.54, 1.8, 23.81], [-5.22, 0.05, 23.55], [-5.18, 3.67, 23.58], [-0.15, 1.85, 23.6], [-1.54, 3.79, 24.69], [-4.35, 0.32, 25.1], [-8.94, 3.71, 6.54], [-6.94, 0.03, 6.54], [-10.61, 5.62, 7.41], [-7.98, 5.62, 7.46], [-7.94, 1.87, 7.53], [-0.29, 7.47, 7.65], [-10.39, 3.77, 7.65], [-0.02, 1.87, 7.61], [-6.73, 3.82, 8.69], [-9.22, 7.42, 8.69], [-6.55, 7.41, 9.16], [-9.41, 3.82, 9.16], [-7.93, 1.87, 10.12], [-0.02, 1.87, 10.25], [-10.61, 5.62, 10.29], [-7.95, 3.73, 10.27], [-7.92, 0.01, 10.27], [-7.98, 5.62, 10.42], [-9.35, 0.13, 11.49], [-6.52, 3.62, 11.49], [-9.15, 3.61, 11.77], [-6.72, 0.13, 11.77], [-10.61, 5.62, 12.72], [-7.97, 5.62, 12.97], [-7.93, 1.87, 12.97], [-10.63, 7.49, 12.97], [-10.59, 3.74, 12.97], [-10.57, 1.87, 13.22], [-6.76, 3.92, 14.17], [-9.19, 7.31, 14.17], [-6.55, 7.31, 14.42], [-9.4, 3.92, 14.42], [-7.93, 1.87, 15.38], [-10.57, 1.87, 15.63], [-10.61, 5.62, 15.63], [-7.95, 3.74, 15.63], [-8.0, 7.49, 15.63], [-7.97, 5.62, 15.88], [-9.36, 0.18, 16.83], [-6.51, 3.57, 16.83], [-9.15, 3.57, 17.08], [-6.72, 0.18, 17.08], [-10.61, 5.62, 18.03], [-7.97, 5.62, 18.28], [-7.93, 1.87, 18.28], [-10.63, 7.49, 18.28], [-10.59, 3.74, 18.28], [-10.57, 1.87, 18.54], [-6.74, 3.91, 19.52], [-9.14, 7.42, 19.43], [-6.51, 7.32, 19.78], [-9.39, 3.83, 19.71], [-7.75, 1.87, 20.87], [-0.08, 1.88, 20.96], [-10.59, 5.6, 20.93], [-7.96, 3.78, 20.93], [-7.99, 7.46, 20.91], [-8.1, 5.62, 21.02], [-9.35, 0.15, 22.07], [-6.54, 3.91, 22.3], [-9.2, 3.58, 22.31], [-6.79, 7.31, 22.51], [-10.51, 5.6, 23.37], [-8.14, 5.63, 23.55], [-8.07, 1.85, 23.46], [-10.52, 0.0, 23.62], [-10.58, 3.7, 23.64], [-5.73, 1.89, 23.56], [-9.13, 3.66, 24.94], [-8.98, 0.09, 24.65], [-7.26, 5.84, 44.59], [-8.28, 0.58, 43.67], [-8.19, 4.53, 43.56], [-6.57, 3.05, 43.47], [-9.4, 2.77, 42.65], [-7.61, 5.34, 41.89], [-6.35, 3.38, 40.74], [-9.97, 1.95, 40.88], [-8.27, 0.59, 40.85], [-7.38, 5.68, 39.42], [-9.11, 3.18, 39.42], [-8.2, 0.69, 38.0], [-8.24, 4.43, 38.0], [-6.47, 3.18, 38.0], [-9.11, 3.18, 36.58], [-7.38, 5.68, 36.58], [-6.47, 3.18, 35.15], [-9.98, 1.93, 35.15], [-8.2, 0.69, 35.15], [-7.38, 5.68, 33.73], [-9.11, 3.18, 33.73], [-8.2, 0.69, 32.31], [-8.24, 4.43, 32.31], [-6.47, 3.18, 32.31], [-9.11, 3.18, 30.89], [-7.38, 5.68, 30.89], [-6.35, 3.33, 29.52], [-9.87, 1.86, 29.48], [-8.19, 0.62, 29.51], [-7.34, 5.43, 28.22], [-9.27, 3.32, 28.14], [-8.16, 0.14, 26.86], [-8.11, 4.16, 26.65], [-6.74, 2.69, 26.73], [-7.14, 5.61, 25.6], [-0.17, 0.85, 44.59], [-1.27, 3.08, 43.67], [-1.18, 7.02, 43.56], [-10.11, 5.55, 43.47], [-2.39, 5.27, 42.65], [-0.52, 0.35, 41.89], [-9.89, 5.87, 40.74], [-2.96, 4.45, 40.88], [-1.26, 3.08, 40.85], [-0.29, 0.69, 39.42], [-2.1, 5.68, 39.42], [-1.2, 3.18, 38.0], [-1.24, 6.93, 38.0], [-10.02, 5.68, 38.0], [-2.1, 5.68, 36.58], [-0.29, 0.69, 36.58], [-10.02, 5.68, 35.15], [-2.97, 4.43, 35.15], [-1.2, 3.18, 35.15], [-0.29, 0.69, 33.73], [-2.1, 5.68, 33.73], [-1.2, 3.18, 32.31], [-1.24, 6.93, 32.31], [-10.02, 5.68, 32.31], [-2.1, 5.68, 30.89], [-0.29, 0.69, 30.89], [-9.7, 5.45, 29.52], [-3.01, 4.49, 29.46], [-1.33, 3.15, 29.51], [-0.04, 0.93, 27.79], [-2.44, 5.63, 27.75], [-0.97, 3.31, 26.95], [-1.21, 7.01, 26.85], [-10.16, 5.78, 27.07], [-1.44, 7.24, 24.89], [-3.71, 3.34, 44.59], [-4.82, 5.58, 43.67], [-4.64, 2.03, 43.56], [-3.02, 0.55, 43.47], [-5.85, 0.27, 42.65], [-4.07, 2.85, 41.89], [-2.8, 0.88, 40.74], [-6.5, 6.95, 40.88], [-4.81, 5.58, 40.85], [-3.83, 3.18, 39.42], [-5.57, 0.69, 39.42], [-4.74, 5.68, 38.0], [-4.7, 1.93, 38.0], [-2.93, 0.69, 38.0], [-5.57, 0.69, 36.58], [-3.83, 3.18, 36.58], [-2.93, 0.69, 35.15], [-6.51, 6.93, 35.15], [-4.74, 5.68, 35.15], [-3.83, 3.18, 33.73], [-5.57, 0.69, 33.73], [-4.74, 5.68, 32.31], [-4.7, 1.93, 32.31], [-2.93, 0.69, 32.31], [-5.57, 0.69, 30.89], [-3.83, 3.18, 30.89], [-2.96, 1.06, 29.55], [-6.41, 6.87, 29.47], [-4.78, 5.62, 29.72], [-4.19, 3.21, 28.16], [-5.54, 0.35, 27.81], [-4.87, 5.64, 26.49], [-4.64, 1.87, 26.6], [-2.67, 1.19, 27.05], [-4.32, 3.38, 25.18]], "largest_force_eV_per_A": 0.05}, "notes_on_the_results": {"warnings": ["NdAlO₃'s bare levels, and so the dipole, are those of its partly filled plane, and may be far from a real surface's. So may the line-up, where the crystals hardly bond.", "In the slab of SrZrO₃, the elements' potentials have shifted from the bulk's by amounts that differ by 0.44 eV, and their mean places its edges.", "SrZrO₃'s bare levels, and so the dipole, are those of its partly filled plane, and may be far from a real surface's. So may the line-up, where the crystals hardly bond.", "The joined cell has rearranged, moving an atom of O in NdAlO₃ by 2.4 Å and an atom of O in SrZrO₃ by 1.4 Å, and another search could end elsewhere."]}, "run_times": ["structure search with the learned potential PET-MAD and D3 (245 atoms): 820 s on 16 vCPUs (AMD EPYC).", "r²SCAN+rVV10 potentials and edges of a bulk crystal in our DFT code, 2 runs (5 to 10 atoms): 4 to 5 s each on 16 vCPUs (AMD EPYC).", "HSE06 band edges of a bulk crystal in our DFT code (10 atoms): 22 s on 16 vCPUs (AMD EPYC).", "HSE06 band edges of a bulk crystal in our DFT code (5 atoms): 7 s on 16 vCPUs (AMD EPYC).", "r²SCAN+rVV10 relaxation of a slab in our DFT code, 3 runs (105 to 245 atoms): 83 to 664 s each on 16 vCPUs (AMD EPYC, Intel Xeon).", "r²SCAN+rVV10 single point of a slab in our DFT code, 3 runs (105 to 245 atoms): 67 to 362 s each on 16 vCPUs (AMD EPYC)."]}